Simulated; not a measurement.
{"material": "F-43m NbRuSb(100) on P6₃cm GdInO₃(10-10)", "family": "junctions of semiconductors and insulators", "design": {"substrate": "GdInO3", "film": "NbRuSb", "fit": 1}, "method": "One abrupt interface between two stoichiometric slabs in vacuum, at 0 K, with the film strained to the substrate. Indices are on the axes of each space group's standard setting. Each crystal was relaxed beforehand in r²SCAN+rVV10 in VASP. The learned potential PET-MAD ranked its faces and endings, and with D3 chose the arrangement, and but for magnetic metals and some other magnets set the film's thinning and inner displacements and each slab's far face, which DFT holds as they are. r²SCAN+rVV10 in our DFT code (PAW, 480 eV, dipole correction) relaxed up to 6 Å on each side of the interface, and the same atoms of each slab alone, for up to three pairs of endings. The values are those of the pair with the highest work of separation less the cost of its two cuts, which is the potential's less what the bare slabs gain in DFT. Band edges are those of the unstrained bulk crystals in HSE06, plus any spin–orbit shift from r²SCAN in VASP, lined up by the atoms' potentials in each slab's middle, and followed to the interface along any field there.", "check_against_measurements": {"summary": "The valence offsets were compared with published measurements on 103 pairs, whatever face was measured, and the conduction offsets on 40, many of them derived from measured gaps. They were 0.91 and 0.93 eV off (root mean square). Half of the valence offsets were within 0.38 eV, but 19 missed by over 1 eV, and the worst by 3.9 eV. Sorted afterwards, those with a face that is said to be made neutral by a partly filled plane, or with a warning of a field, did no better than predicting no change, and those with a gap of over 6 eV were about 1.2 eV off. The work and the dipole are unchecked. About a fifth of the library was added after this comparison: most of its magnets, ordered alloys and semimetals, every crystal of over 24 atoms, and those with Pr, Nd or a noble gas.", "properties": {"valence offset": {"bar": "missed, with a mean error in a change of 0.92 eV, against a bar of 0.35 and 1.76 for predicting no change", "least_change_taken_as_resolved": "0.95 eV"}, "conduction offset": {"bar": "missed, with a mean error in a change of 0.70 eV, against a bar of 0.35 and 1.42 for predicting no change", "least_change_taken_as_resolved": "0.95 eV"}}}, "known_limit": "Where our DFT code holds a lanthanide's 4f shell in the core, it uses pslibrary's PAW files with an added f projector. That projector was set by agreement with VASP, so a repeat in VASP isn't wholly independent. Our DFT code often warns that a k-mesh, which is shifted off Γ, lacks the crystal's symmetry. For 107 bulk crystals with that warning, the HSE06 gaps were within 0.1 eV of VASP's. Its effect on the slabs is untested.", "warnings": ["The 4f electrons of Gd are held in the core, as for a trivalent atom, by pslibrary's PAW files with an added f projector that was set by agreement with VASP.", "Only those faces of GdInO₃ that have small cells were tried, so it may have one of lower energy.", "Nothing tests how far the two crystals would react in time, or whether this interface could be grown. Other faces, endings or oxygen contents can give very different values."], "caution": "Some of these results are doubtful; see the notes after them.", "substrate": {"formula": "GdInO3", "space_group": "P6_3cm", "lattice_lengths_A": [6.323, 6.323, 12.297], "face": "(10-10)", "cells_in_the_ending": 1, "outer_planes_before_relaxing": "Gd₂In₂O₄, O₂ at 0.3 Å, Gd₂In₂O₆ at 2.0 Å", "on_the_relaxed_bare_face": "each element's outermost atom lies at a depth of 0.0 Å for O, 0.2 Å for In and 0.3 Å for Gd", "hse06_gap_eV": 3.54, "r2scan_rvv10_gap_without_spin_orbit_coupling_eV": 2.57, "spin_orbit_coupling_included": true, "bare_ionisation_energy_eV": 6.39, "bare_electron_affinity_eV": 2.85}, "film": {"formula": "NbRuSb", "space_group": "F-43m", "lattice_lengths_A": [6.15, 6.15, 6.15], "face": "(100)", "cells_in_the_ending": 2, "outer_planes_before_relaxing": "Ru, Nb₂Sb₂ at 1.5 Å", "on_the_relaxed_bare_face": "each element's outermost atom lies at a depth of 0.0 Å for Ru, 1.0 Å for Sb and 1.3 Å for Nb", "note": "The lattice lengths are the unstrained crystal's, and the bare levels the strained film's.", "hse06_gap_eV": 0.99, "r2scan_rvv10_gap_without_spin_orbit_coupling_eV": 0.56, "spin_orbit_coupling_included": true, "bare_ionisation_energy_eV": 4.59, "bare_electron_affinity_eV": 3.59}, "fit": "4 cells of NbRuSb(100) on 1 of GdInO₃(10-10), with [010] along [1-210], in 77.8 Å² and 216 atoms; the film is strained by +2.8% and +0.0% in the plane and −1.1% along its normal", "values": {"valence_offset_eV": 2.52, "conduction_offset_eV": -0.03, "work_of_separation_J_per_m2": 2.07, "shortest_distance_across_A": 1.85, "interface_dipole_eV": 0.71, "alignment": "between types I and II, as the two conduction edges are nearly level"}, "standard_errors": {"work_of_separation_J_per_m2": 0.11, "valence_offset_eV": 0.07, "conduction_offset_eV": 0.07, "interface_dipole_eV": 0.06, "shortest_distance_across_A": 0.01}, "definitions": {"valence_offset_eV": "The film's valence edge less the substrate's.", "conduction_offset_eV": "The film's conduction edge less the substrate's.", "work_of_separation_J_per_m2": "The energy to part the interface into two relaxed slabs, with the film still strained.", "shortest_distance_across_A": "The shortest distance between an atom of the substrate and one of the film.", "interface_dipole_eV": "How far joining raises the film's levels against the substrate's, from where a common vacuum level puts them.", "standard_errors": "Rough allowances for tied endings, a field in a slab, charge in r²SCAN's bands or a semimetal's gap on the k-mesh. They aren't statistical, and leave out the method's own error."}, "search": ["the learned potential PET-MAD, with D3's dispersion, relaxed 30 placings of 3 pairs of endings, and has a work of separation of 1.79 J/m² for this one", "GdInO₃ ends, before relaxing and in one cell of its face, in Gd₂In₂O₄, O₂ at 0.3 Å, Gd₂In₂O₆ at 2.0 Å", "NbRuSb(100) is made neutral by a partly filled outer plane, and ends, before relaxing and in 2 cells of its face, in Ru, Nb₂Sb₂ at 1.5 Å", "the potential has no spin, and was given Y in place of Gd"], "other_endings": ["in the same DFT with GdInO₃ ending in Gd₂In₂O₆, Gd₂In₂O₄ at 1.8 Å, O₂ at 2.0 Å, which ranks 0.07 J/m² behind: valence offset +2.54 eV, conduction offset −0.01 eV, dipole +0.76 eV and work of separation 2.01 J/m², with a bare ionisation energy of 6.37 eV for GdInO₃ and Nb–O nearest across (its joined cell's furthest atom, of O, moved 1.53 Å; less sure, for next to no gap in the joined cell, states deep in a bare slab's gap and a rearranged joined cell)", "in the same DFT with GdInO₃ ending in Gd₂In₂O₄, O₂ at 0.3 Å, Gd₂In₂O₄ at 1.9 Å, O₂ at 2.1 Å, which ranks 0.22 J/m² behind: valence offset +2.38 eV, conduction offset −0.16 eV, dipole +0.59 eV and work of separation 1.86 J/m², with a bare ionisation energy of 6.37 eV for GdInO₃ and Nb–O nearest across (its joined cell's furthest atom, of O, moved 1.23 Å; less sure, for next to no gap in the joined cell, states deep in a bare slab's gap, a rearranged joined cell, the start of a reaction or of mixing and an unsettled relaxation)", "another pair of endings ties with the first, in this ranking or in the potential's alone, so its values could have come first"], "bonding": "shortest distance across 1.85 Å (Nb–O, the film's atom first); contacts within 1.17 times their covalent radii and 0.7 Å of both atoms' shortest: Nb–O 2.6 per nm² at 1.85–1.95 Å, Ru–O 3.9 per nm² at 1.97–2.14 Å, Sb–In 1.3 per nm² at 3.11 Å, Nb–In 1.3 per nm² at 3.13 Å, Sb–Gd 2.6 per nm² at 3.46–3.52 Å, Nb–Gd 1.3 per nm² at 3.77 Å", "structure": {"cell_A": [[6.323, 0.0, 0.0], [0.0, 12.297, 0.0], [0.0, 0.0, 60.48]], "symbols": "O O Gd Gd In In O O O O Gd Gd In In O O O O O O O O Gd Gd O O In In O O O O In In Gd Gd O O O O Gd Gd In In O O O O O O O O Gd Gd In In O O O O O O In In Gd Gd O O O O Gd Gd In In O O O O O O O O Gd Gd O O In In O O O O In In Gd Gd O O O O Gd Gd In In O O O O O O O O Gd Gd O O In In O O Ru Nb Sb Nb Sb Ru Ru Nb Sb Nb Sb Ru Ru Nb Sb Nb Sb Ru Ru Nb Sb Nb Sb Ru Ru Nb Sb Nb Sb Ru Ru Nb Sb Nb Sb Ru Ru Nb Sb Nb Sb Ru Ru Nb Sb Nb Sb Ru Ru Nb Sb Nb Sb Ru Ru Nb Sb Nb Sb Ru Ru Nb Sb Nb Sb Ru Ru Nb Sb Nb Sb Ru Ru Nb Sb Nb Sb Ru Ru Nb Sb Nb Sb Ru Ru Nb Sb Nb Sb Ru Ru Nb Sb Nb Sb Ru", "substrate_atoms": 120, "positions_from_the_learned_potential_A": [[1.78, 0.85, 7.61], [4.55, 7.0, 7.61], [6.25, 5.62, 7.9], [0.07, 11.77, 7.91], [1.84, 2.87, 7.82], [4.49, 9.02, 7.82], [6.12, 3.33, 7.66], [0.21, 9.48, 7.66], [2.12, 4.88, 7.83], [4.21, 11.03, 7.83], [3.18, 0.01, 9.43], [3.15, 6.16, 9.43], [1.12, 8.97, 9.46], [5.21, 2.82, 9.46], [3.18, 8.58, 9.5], [3.14, 2.43, 9.51], [1.27, 11.11, 9.59], [5.05, 4.96, 9.59], [0.89, 6.87, 9.48], [5.44, 0.72, 9.48], [4.14, 11.08, 11.15], [2.18, 4.94, 11.15], [0.0, 11.87, 11.35], [6.32, 5.72, 11.35], [0.02, 9.3, 11.27], [6.31, 3.15, 11.27], [4.24, 8.98, 11.31], [2.09, 2.83, 11.31], [4.3, 6.9, 11.48], [2.02, 0.75, 11.48], [5.18, 0.76, 12.94], [1.15, 6.91, 12.94], [5.27, 2.84, 13.1], [1.05, 8.99, 13.1], [3.16, 5.71, 13.1], [3.16, 11.86, 13.1], [3.16, 3.18, 13.1], [3.16, 9.32, 13.1], [5.36, 4.93, 13.26], [0.97, 11.08, 13.26], [6.32, 0.02, 14.93], [6.32, 6.17, 14.93], [4.21, 8.99, 14.93], [2.11, 2.84, 14.93], [6.32, 8.61, 14.93], [6.32, 2.46, 14.93], [4.39, 11.08, 14.93], [1.93, 4.93, 14.93], [4.03, 6.91, 14.93], [2.29, 0.76, 14.93], [0.97, 11.08, 16.6], [5.36, 4.93, 16.6], [3.16, 11.86, 16.75], [3.16, 5.71, 16.75], [1.05, 8.99, 16.76], [5.27, 2.84, 16.76], [3.16, 9.32, 16.75], [3.16, 3.18, 16.75], [1.15, 6.91, 16.91], [5.18, 0.76, 16.91], [2.02, 0.76, 18.42], [4.31, 6.91, 18.42], [2.11, 2.84, 18.58], [4.22, 8.99, 18.58], [0.0, 5.71, 18.58], [0.0, 11.86, 18.58], [0.0, 3.18, 18.58], [0.0, 9.32, 18.58], [2.2, 4.93, 18.73], [4.13, 11.08, 18.73], [3.16, 0.02, 20.4], [3.16, 6.17, 20.4], [1.05, 8.99, 20.4], [5.27, 2.84, 20.4], [3.16, 8.61, 20.4], [3.16, 2.46, 20.4], [1.23, 11.08, 20.4], [5.09, 4.93, 20.4], [0.87, 6.91, 20.4], [5.45, 0.76, 20.4], [4.13, 11.08, 22.08], [2.2, 4.93, 22.08], [6.32, 11.86, 22.23], [6.32, 5.71, 22.23], [6.32, 9.32, 22.23], [6.32, 3.18, 22.23], [4.22, 8.99, 22.23], [2.11, 2.84, 22.23], [4.31, 6.91, 22.39], [2.02, 0.76, 22.39], [5.19, 0.75, 23.89], [1.13, 6.93, 23.83], [5.26, 2.85, 24.04], [1.12, 8.99, 24.05], [3.14, 5.76, 23.96], [3.18, 11.84, 23.96], [3.17, 3.2, 24.04], [3.23, 9.29, 24.12], [5.32, 4.98, 24.18], [1.0, 11.07, 24.17], [0.08, 0.04, 25.75], [6.31, 6.2, 25.71], [4.35, 9.02, 26.02], [2.1, 2.87, 25.84], [0.18, 8.54, 26.03], [0.03, 2.48, 25.83], [4.43, 11.07, 25.81], [1.88, 5.04, 25.81], [3.97, 7.0, 25.91], [2.33, 0.75, 25.8], [1.13, 11.08, 27.41], [5.36, 5.15, 27.33], [3.25, 11.94, 27.46], [3.21, 5.54, 27.49], [3.66, 9.68, 28.2], [3.31, 3.26, 27.44], [1.4, 8.99, 27.79], [5.34, 2.74, 27.75], [1.59, 6.89, 28.42], [5.27, 0.62, 27.61], [2.81, 2.02, 52.87], [1.36, 3.44, 51.58], [1.06, 0.3, 51.87], [4.26, 0.59, 51.58], [4.55, 3.73, 51.86], [5.97, 2.02, 50.19], [2.81, 11.24, 50.16], [4.41, 9.71, 48.69], [4.39, 0.49, 48.64], [1.22, 0.47, 48.69], [1.23, 3.54, 48.64], [2.81, 2.01, 47.16], [5.97, 11.24, 47.16], [1.23, 3.55, 45.64], [1.23, 0.47, 45.64], [4.39, 0.48, 45.64], [4.39, 3.55, 45.64], [5.97, 2.01, 44.12], [2.81, 11.24, 44.12], [4.39, 9.7, 42.6], [4.39, 0.47, 42.6], [1.23, 0.48, 42.6], [1.23, 3.55, 42.6], [2.81, 2.01, 41.08], [5.97, 11.24, 41.08], [1.23, 9.7, 39.55], [1.23, 0.47, 39.55], [4.39, 0.48, 39.55], [4.39, 3.55, 39.55], [5.97, 2.01, 38.03], [2.81, 11.24, 38.03], [4.39, 9.7, 36.51], [4.39, 0.47, 36.51], [1.23, 0.48, 36.51], [1.23, 3.55, 36.51], [2.81, 2.01, 34.99], [5.97, 11.24, 34.99], [1.24, 9.68, 33.48], [1.27, 0.44, 33.51], [4.4, 0.47, 33.5], [4.37, 3.58, 33.53], [5.98, 2.02, 32.07], [2.84, 11.19, 31.91], [4.49, 3.58, 30.59], [4.29, 0.62, 30.47], [1.15, 0.51, 30.55], [1.39, 3.43, 30.41], [6.13, 11.61, 29.04], [2.81, 8.17, 52.87], [1.36, 9.59, 51.58], [1.06, 6.45, 51.87], [4.26, 6.74, 51.58], [4.55, 9.88, 51.86], [5.97, 8.16, 50.19], [2.81, 5.09, 50.16], [4.41, 3.57, 48.69], [4.39, 6.64, 48.64], [1.22, 6.62, 48.69], [1.23, 9.69, 48.64], [2.81, 8.16, 47.16], [5.97, 5.09, 47.16], [1.23, 9.7, 45.64], [1.23, 6.62, 45.64], [4.39, 6.63, 45.64], [4.39, 9.7, 45.64], [5.97, 8.16, 44.12], [2.81, 5.09, 44.12], [4.39, 3.55, 42.6], [4.39, 6.62, 42.6], [1.23, 6.63, 42.6], [1.23, 9.7, 42.6], [2.81, 8.16, 41.08], [5.97, 5.09, 41.08], [1.23, 3.55, 39.55], [1.23, 6.62, 39.55], [4.39, 6.63, 39.55], [4.39, 9.7, 39.55], [5.97, 8.16, 38.03], [2.81, 5.09, 38.03], [4.39, 3.55, 36.51], [4.39, 6.62, 36.51], [1.23, 6.63, 36.51], [1.23, 9.7, 36.51], [2.81, 8.16, 34.99], [5.97, 5.09, 34.99], [1.23, 3.56, 33.5], [1.21, 6.64, 33.47], [4.38, 6.65, 33.46], [4.4, 9.69, 33.44], [5.97, 8.18, 31.91], [2.81, 5.14, 31.96], [4.39, 9.84, 30.18], [4.33, 6.77, 30.38], [1.15, 6.55, 30.38], [1.14, 9.76, 30.48], [5.92, 4.9, 29.23]], "relaxed_positions_A": [[1.78, 0.85, 7.61], [4.55, 7.0, 7.61], [6.25, 5.62, 7.9], [0.07, 11.77, 7.91], [1.84, 2.87, 7.82], [4.49, 9.02, 7.82], [6.12, 3.33, 7.66], [0.21, 9.48, 7.66], [2.12, 4.88, 7.83], [4.21, 11.03, 7.83], [3.18, 0.01, 9.43], [3.15, 6.16, 9.43], [1.12, 8.97, 9.46], [5.21, 2.82, 9.46], [3.18, 8.58, 9.5], [3.14, 2.43, 9.51], [1.27, 11.11, 9.59], [5.05, 4.96, 9.59], [0.89, 6.87, 9.48], [5.44, 0.72, 9.48], [4.14, 11.08, 11.15], [2.18, 4.94, 11.15], [0.0, 11.87, 11.35], [6.32, 5.72, 11.35], [0.02, 9.3, 11.27], [6.31, 3.15, 11.27], [4.24, 8.98, 11.31], [2.09, 2.83, 11.31], [4.3, 6.9, 11.48], [2.02, 0.75, 11.48], [5.18, 0.76, 12.94], [1.15, 6.91, 12.94], [5.27, 2.84, 13.1], [1.05, 8.99, 13.1], [3.16, 5.71, 13.1], [3.16, 11.86, 13.1], [3.16, 3.18, 13.1], [3.16, 9.32, 13.1], [5.36, 4.93, 13.26], [0.97, 11.08, 13.26], [6.32, 0.02, 14.93], [6.32, 6.17, 14.93], [4.21, 8.99, 14.93], [2.11, 2.84, 14.93], [6.32, 8.61, 14.93], [6.32, 2.46, 14.93], [4.39, 11.08, 14.93], [1.93, 4.93, 14.93], [4.03, 6.91, 14.93], [2.29, 0.76, 14.93], [0.97, 11.08, 16.6], [5.36, 4.93, 16.6], [3.16, 11.86, 16.75], [3.16, 5.71, 16.75], [1.05, 8.99, 16.76], [5.27, 2.84, 16.76], [3.16, 9.32, 16.75], [3.16, 3.18, 16.75], [1.15, 6.91, 16.91], [5.18, 0.76, 16.91], [2.02, 0.76, 18.42], [4.31, 6.91, 18.42], [2.11, 2.84, 18.58], [4.22, 8.99, 18.58], [0.0, 5.71, 18.58], [0.0, 11.86, 18.58], [0.0, 3.18, 18.58], [0.0, 9.32, 18.58], [2.2, 4.93, 18.73], [4.13, 11.08, 18.73], [3.16, 0.02, 20.4], [3.16, 6.17, 20.4], [1.05, 8.99, 20.4], [5.27, 2.84, 20.4], [3.16, 8.61, 20.4], [3.16, 2.46, 20.4], [1.23, 11.08, 20.4], [5.09, 4.93, 20.4], [0.87, 6.91, 20.4], [5.45, 0.76, 20.4], [4.13, 11.08, 22.08], [2.2, 4.93, 22.08], [6.32, 11.86, 22.23], [6.32, 5.71, 22.23], [6.32, 9.32, 22.23], [6.32, 3.18, 22.23], [4.22, 8.99, 22.23], [2.11, 2.84, 22.23], [4.31, 6.91, 22.39], [2.02, 0.76, 22.39], [5.18, 0.76, 23.91], [1.13, 6.94, 23.86], [5.26, 2.84, 24.07], [1.05, 8.99, 24.11], [3.13, 5.73, 24.02], [3.18, 11.82, 24.03], [3.15, 3.21, 24.05], [3.19, 9.32, 24.07], [5.34, 4.95, 24.19], [0.98, 11.07, 24.2], [0.06, 0.04, 25.84], [6.24, 6.23, 25.77], [4.09, 8.97, 26.07], [2.13, 2.87, 25.9], [-0.05, 8.59, 26.0], [0.03, 2.49, 25.87], [4.37, 11.09, 25.91], [1.83, 5.0, 25.87], [3.95, 6.86, 25.85], [2.33, 0.77, 25.86], [1.12, 11.16, 27.57], [5.32, 5.34, 27.54], [3.3, 12.01, 27.61], [3.16, 5.56, 27.58], [4.28, 10.15, 28.67], [3.41, 3.26, 27.48], [1.55, 9.01, 27.55], [5.47, 2.83, 27.83], [1.46, 6.8, 28.6], [5.34, 0.7, 27.76], [2.95, 2.18, 53.06], [1.5, 3.61, 51.77], [1.21, 0.47, 52.05], [4.41, 0.75, 51.77], [4.7, 3.89, 52.05], [6.12, 2.18, 50.38], [2.96, 11.4, 50.35], [4.55, 9.88, 48.88], [4.54, 0.65, 48.83], [1.37, 0.63, 48.88], [1.38, 3.7, 48.83], [2.96, 2.17, 47.35], [6.12, 11.4, 47.35], [1.38, 3.71, 45.83], [1.38, 0.64, 45.83], [4.54, 0.64, 45.83], [4.54, 3.71, 45.83], [6.12, 2.17, 44.3], [2.96, 11.4, 44.3], [4.54, 9.86, 42.78], [4.54, 0.64, 42.78], [1.38, 0.64, 42.78], [1.38, 3.71, 42.78], [2.96, 2.17, 41.26], [6.12, 11.4, 41.26], [1.38, 9.86, 39.74], [1.38, 0.64, 39.74], [4.54, 0.64, 39.74], [4.54, 3.71, 39.74], [6.12, 2.17, 38.22], [2.96, 11.4, 38.22], [4.54, 9.86, 36.7], [4.54, 0.64, 36.7], [1.38, 0.64, 36.7], [1.38, 3.71, 36.7], [2.96, 2.17, 35.18], [6.12, 11.4, 35.18], [1.38, 9.84, 33.63], [1.41, 0.61, 33.7], [4.53, 0.63, 33.69], [4.51, 3.74, 33.69], [6.12, 2.17, 32.26], [2.96, 11.36, 32.11], [4.55, 3.69, 30.7], [4.48, 0.75, 30.7], [1.38, 0.69, 30.7], [1.48, 3.6, 30.65], [6.34, 11.81, 29.23], [2.95, 8.33, 53.06], [1.5, 9.75, 51.77], [1.21, 6.61, 52.05], [4.41, 6.9, 51.77], [4.7, 10.04, 52.05], [6.12, 8.33, 50.38], [2.96, 5.25, 50.35], [4.55, 3.73, 48.88], [4.54, 6.8, 48.83], [1.37, 6.78, 48.88], [1.38, 9.85, 48.83], [2.96, 8.32, 47.35], [6.12, 5.25, 47.35], [1.38, 9.86, 45.83], [1.38, 6.78, 45.83], [4.54, 6.79, 45.83], [4.54, 9.86, 45.83], [6.12, 8.32, 44.3], [2.96, 5.25, 44.3], [4.54, 3.71, 42.78], [4.54, 6.78, 42.78], [1.38, 6.79, 42.78], [1.38, 9.86, 42.78], [2.96, 8.32, 41.26], [6.12, 5.25, 41.26], [1.38, 3.71, 39.74], [1.38, 6.78, 39.74], [4.54, 6.79, 39.74], [4.54, 9.86, 39.74], [6.12, 8.32, 38.22], [2.96, 5.25, 38.22], [4.54, 3.71, 36.7], [4.54, 6.78, 36.7], [1.38, 6.79, 36.7], [1.38, 9.86, 36.7], [2.96, 8.32, 35.18], [6.12, 5.25, 35.18], [1.38, 3.71, 33.67], [1.37, 6.79, 33.65], [4.55, 6.8, 33.62], [4.55, 9.85, 33.64], [6.14, 8.32, 32.09], [2.97, 5.29, 32.12], [4.6, 10.01, 30.49], [4.45, 6.93, 30.55], [1.26, 6.71, 30.53], [1.36, 9.85, 30.54], [5.98, 4.97, 29.36]], "largest_force_eV_per_A": 0.033}, "notes_on_the_results": {"warnings": ["Alone, the slab of NbRuSb has states deep in its gap, as a face that isn't fully reconstructed does. Its bare levels, the dipole and the work may therefore be far from a real surface's, and so may the line-up where the crystals hardly bond.", "The joined cell has next to no gap in r²SCAN, so the offsets depend on how the states there are filled.", "The joined cell has rearranged, moving an atom of O in GdInO₃ by 1.7 Å, and another search could end elsewhere.", "The crystals have begun to react or mix, and the values include that. These atoms have lost at least half of their shortest bonds to their own crystal, and are bonded to the other: 1 O of GdInO₃ (from In to Nb)."]}, "run_times": ["structure search with the learned potential PET-MAD and D3 (216 atoms): 866 s on 16 vCPUs (AMD EPYC).", "r²SCAN+rVV10 potentials and edges of a bulk crystal in our DFT code (30 atoms): 11 s on 16 vCPUs (AMD EPYC).", "HSE06 band edges of a bulk crystal in our DFT code (30 atoms): 59 s on 60 vCPUs (AMD EPYC).", "r²SCAN+rVV10 potentials and edges of a bulk crystal in our DFT code (3 atoms): 7 s on 16 vCPUs (Intel Xeon).", "HSE06 band edges of a bulk crystal in our DFT code (3 atoms): 9 s on 16 vCPUs (AMD EPYC).", "r²SCAN+rVV10 relaxation of a slab in our DFT code, 8 runs (216 atoms): 2,956 to 6,222 s each on 60 vCPUs (AMD EPYC, Intel Xeon).", "r²SCAN+rVV10 single point of a slab in our DFT code, 3 runs (216 atoms): 1,526 to 1,880 s each on 60 vCPUs (Intel Xeon).", "r²SCAN+rVV10 relaxation of a slab in our DFT code, 3 runs (120 atoms): 875 to 957 s each on 16 vCPUs (Intel Xeon).", "r²SCAN+rVV10 single point of a slab in our DFT code, 3 runs (120 atoms): 264 to 315 s each on 16 vCPUs (Intel Xeon).", "r²SCAN+rVV10 relaxation of a slab in our DFT code (96 atoms): 123 s on 16 vCPUs (AMD EPYC).", "r²SCAN+rVV10 single point of a slab in our DFT code (96 atoms): 61 s on 16 vCPUs (AMD EPYC)."]}